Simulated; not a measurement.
{"material": "amorphous Ge₃₁Si₈Se₆₁", "family": "chalcogenide glasses", "design": {"Ge": 31, "As": 0, "Sb": 0, "Si": 8, "Ga": 0, "chalcogens": {"Se": 100}}, "nominal_atomic_percent": {"Ge": 31, "Si": 8, "Se": 61.0}, "method": "One small cell of this glass, which a learned potential quenched from the melt. r²SCAN-D3 in the DFT code relaxed the atoms without spin, in a cell whose volume the potential had set, and HSE06 was run on the result. A gap lies between a cell's highest filled and lowest empty levels at Γ. The gap without tail states leaves about four orbitals per hundred atoms out of each band. The formation energy is from the elements' crystals, with no correction. The quench is many orders of magnitude faster than any real melt's, and the glass has no hydrogen or pores, so a deposited film may be denser or lighter. This composition may crystallise or unmix when it is really melted. In tests r²SCAN-D3 lowered the potential's resting cells by 20 to 75 meV/atom, so the potential's structures are approximate.", "check_against_measurements": "None of these values has been checked against measurements.", "atoms_in_the_cell": {"Ge": 25, "Se": 49, "Si": 6}, "shows_crystalline_order": false, "formation_energy_ev_per_atom": -0.235, "r2scan_gap_ev": 0.597, "r2scan_gap_without_tail_states_ev": 1.723, "hse06_gap_ev": 0.985, "hse06_gap_without_tail_states_ev": 2.239, "relaxation": {"converged": true, "steps": 13, "energy_change_ev": -1.523, "largest_force_left_ev_per_angstrom": 0.042}, "structure_from_the_learned_potential": {"cubic_cell_side_angstrom": 13.307, "positions_angstrom": {"Ge": [[8.938, 5.124, 5.408], [8.221, 9.141, 11.993], [9.122, 12.541, 11.564], [1.17, 7.389, 11.574], [0.26, 12.145, 1.408], [9.688, 5.623, 0.974], [8.292, 7.859, 7.336], [11.55, 0.901, 2.639], [9.237, 0.726, 8.714], [4.805, 12.869, 9.863], [2.047, 11.919, 7.515], [9.326, 1.586, 5.617], [1.94, 4.578, 2.504], [0.29, 4.466, 9.734], [12.387, 4.481, 4.207], [6.576, 1.895, 12.096], [9.928, 11.615, 4.985], [2.29, 1.751, 8.018], [1.249, 8.785, 6.823], [7.673, 6.056, 10.998], [3.854, 4.955, 11.092], [5.727, 11.225, 1.062], [5.801, 2.954, 4.983], [4.703, 8.113, 12.525], [5.77, 1.54, 8.539]], "Se": [[0.107, 13.068, 3.593], [10.812, 0.558, 10.595], [8.004, 0.434, 0.017], [3.948, 9.357, 1.568], [11.047, 4.251, 6.171], [11.314, 10.022, 3.891], [7.946, 10.74, 6.01], [5.311, 6.849, 10.256], [4.329, 5.074, 3.056], [8.007, 3.57, 3.896], [11.51, 3.308, 2.308], [4.113, 3.269, 8.184], [10.806, 7.985, 7.085], [11.585, 5.729, 9.611], [2.366, 12.532, 0.38], [7.625, 7.213, 13.304], [8.934, 8.015, 10.007], [6.175, 10.364, 11.908], [6.835, 0.981, 6.372], [4.8, 11.678, 4.33], [9.3, 0.091, 3.396], [11.845, 0.094, 0.411], [13.299, 10.877, 7.233], [2.509, 0.42, 6.056], [2.834, 6.243, 13.042], [1.831, 9.304, 4.471], [8.864, 7.165, 4.094], [12.62, 6.851, 3.812], [2.561, 2.66, 1.05], [6.154, 3.864, 0.13], [2.169, 13.16, 9.6], [1.185, 3.507, 4.617], [2.72, 9.446, 11.413], [3.613, 10.052, 7.582], [4.456, 0.954, 11.832], [7.763, 5.387, 7.41], [5.451, 8.25, 4.857], [0.188, 9.791, 1.002], [5.408, 1.469, 2.996], [9.621, 4.006, 12.356], [11.533, 6.889, 13.222], [9.959, 10.572, 12.662], [7.917, 12.076, 9.562], [7.429, 2.674, 9.953], [10.875, 13.003, 6.706], [2.066, 6.072, 9.496], [0.192, 2.863, 7.99], [0.023, 3.708, 11.957], [7.563, 10.033, 2.271]], "Si": [[11.522, 5.119, 11.806], [3.86, 9.818, 5.281], [2.288, 10.261, 0.252], [6.539, 10.183, 4.278], [10.869, 7.973, 4.832], [4.638, 3.211, 1.778]]}}, "structure_relaxed_by_dft": {"cubic_cell_side_angstrom": 13.307, "positions_angstrom": {"Ge": [[8.946, 5.146, 5.448], [8.209, 9.025, 11.988], [9.132, 12.52, 11.535], [1.143, 6.882, 11.766], [0.209, 12.323, 1.391], [9.503, 5.436, 1.111], [8.276, 8.007, 7.559], [11.532, 1.098, 2.68], [9.155, 0.777, 8.804], [4.886, 12.556, 9.8], [1.871, 11.775, 7.557], [9.282, 1.546, 6.269], [2.071, 4.794, 2.507], [0.269, 4.467, 9.765], [12.549, 4.622, 4.481], [6.538, 1.809, 11.991], [9.969, 11.71, 4.858], [2.214, 1.621, 8.069], [1.379, 8.623, 6.608], [7.606, 5.869, 11.108], [3.99, 4.832, 11.061], [5.618, 11.31, 1.009], [5.815, 2.908, 4.833], [4.408, 8.303, 12.189], [5.675, 1.323, 8.478]], "Se": [[13.272, 13.078, 3.627], [10.822, 0.517, 10.531], [7.967, 0.375, 13.263], [3.936, 9.249, 1.257], [11.08, 4.386, 6.304], [11.25, 10.032, 3.744], [8.007, 10.736, 5.794], [5.293, 6.914, 10.315], [4.578, 5.011, 2.997], [8.042, 3.603, 3.949], [11.725, 3.506, 2.451], [4.024, 3.095, 8.12], [10.779, 8.204, 7.126], [11.531, 5.632, 9.72], [2.405, 12.585, 0.504], [7.582, 7.158, 0.037], [9.028, 7.788, 10.131], [6.118, 10.185, 11.786], [6.756, 0.802, 6.389], [4.828, 11.785, 4.022], [9.368, 0.253, 3.411], [11.874, 0.413, 0.412], [13.294, 10.445, 7.622], [2.154, 0.327, 6.092], [3.238, 6.262, 13.045], [1.748, 9.707, 4.325], [8.934, 7.133, 4.092], [12.708, 7.002, 4.021], [2.603, 2.732, 1.102], [6.122, 3.836, 13.206], [2.193, 13.044, 9.602], [1.427, 3.916, 4.842], [2.478, 9.529, 11.31], [3.663, 10.135, 7.357], [4.482, 0.774, 11.722], [7.806, 5.493, 7.462], [5.428, 8.392, 4.77], [0.068, 9.975, 0.887], [5.778, 1.47, 2.731], [9.723, 3.81, 12.471], [11.42, 6.78, 0.171], [9.945, 10.531, 12.593], [7.866, 12.113, 9.55], [7.354, 2.565, 9.837], [10.836, 12.801, 6.729], [2.059, 6.003, 9.494], [0.092, 2.676, 8.253], [0.27, 4.089, 12.139], [7.567, 10.196, 2.088]], "Si": [[11.47, 5.116, 11.975], [3.822, 9.999, 5.018], [2.198, 10.338, 0.174], [6.579, 10.263, 4.09], [10.842, 8.072, 4.889], [4.71, 3.163, 1.704]]}}, "run_times": ["a learned potential's quench at 0.5 K/ps in LAMMPS, 4 melts to a run, 4 runs (400 atoms): 6,166 to 7,473 s each on 4 vCPUs (AMD EPYC).", "a learned potential's quench of 6 small cells in LAMMPS (80 atoms): 316 s on 4 vCPUs (AMD EPYC).", "r²SCAN-D3 relaxation, 6 runs (80 to 82 atoms): 162 to 381 s each on 16 vCPUs (AMD EPYC, Intel Xeon).", "r²SCAN-D3 single point, 6 runs (80 to 82 atoms): 9 to 37 s each on 16 vCPUs (AMD EPYC, Intel Xeon).", "HSE06 single point, 6 runs (80 to 82 atoms): 28 to 55 s each on 16 vCPUs (AMD EPYC)."]}